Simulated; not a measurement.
{"formula": "SrLa3Pd8", "space_group": "R3m", "property": "orbital make-up of the electronic states", "method": {"name": "r²SCAN, with Löwdin's projections of the states", "program": "our DFT code", "known_error": "In our tests on 61 crystals, our DFT code and VASP agreed within 0.05 eV on a centre and 1 point on a share nine times in ten, but another choice of orbitals often changes a share by 10 to 60% of itself, and typically moves a centre by 0.1 eV, or by 0.3 for an early metal's d and 0.7 for a metal's p."}, "notes": ["Our DFT code projects the states on free atoms' orbitals, made orthogonal by Löwdin's method, and our own script averages over energy, so counts and shares are approximate.", "A shell's centre is the mean energy of the middle 80% of its filled states, over all its element's atoms, and its marks are the means around their 10% and 90% points. Its count includes its share of the bonds, so a formally empty shell has one too.", "Energies are from the Fermi level, and states are counted down to −12 eV, or −17 for La 5d. A shell may have gaps between its marks, so its centre is a mean and needn't be a level. Weight in a distant band can pull a mark far out, and the centre too.", "Densities of states are of both spins, and are converged to about 5%, except beside narrow peaks and in dips. Those at the Fermi level are averaged over about 0.1 eV, so beside a steep edge they take in its tail.", "The rest of the states lies in shells that aren't named, such as most elements' outer s, or in no orbital, as between the atoms. Most metals' empty p shells aren't projected on, so their neighbours' counts and shares take in part of that weight.", "The empty d shell of Sr is projected on for the shares, and not for the counts.", "The d shells of Sr and La are wide enough to take in part of the neighbours' states, so their weight in the filled states and at the Fermi level can be too high.", "The f shell of La is empty in the free atom, so its count is mixed in from other states, and its weight in the filled states and at the Fermi level depends much on the projection."], "structure": {"cell": {"a": 5.542, "c": 27.108}, "sites": [["Sr", "3a", 0, 0, 0], ["La", "3a", 0, 0, 0.1244], ["La", "3a", 0, 0, 0.501], ["La", "3a", 0, 0, 0.627], ["Pd", "3a", 0, 0, 0.3132], ["Pd", "3a", 0, 0, 0.8131], ["Pd", "9b", 0.166, 0.834, 0.3972], ["Pd", "9b", 0.1673, 0.8327, 0.8956]], "relaxed_in": "r²SCAN", "starting_structure": "a guess, made by putting other elements into a known structure and scaling its cell"}, "values": {"filled_shells": {"La 5d": {"electrons_per_atom": 2.1, "centre_eV": -2.74, "lower_mark_eV": -4.6, "upper_mark_eV": -0.3}, "La 4f": {"electrons_per_atom": 0.2, "centre_eV": -2.43, "lower_mark_eV": -4.1, "upper_mark_eV": -0.5}, "Pd 4d": {"electrons_per_atom": 9.3, "centre_eV": -3.04, "lower_mark_eV": -4.4, "upper_mark_eV": -1.6}}, "states_at_the_fermi_level_per_eV_per_atom": 0.45, "mean_states_per_eV_per_atom_in_ranges_from_the_fermi_level": {"−1.5 to 0 eV": 0.52, "−0.3 to 0 eV": 0.63, "0 to 0.3 eV": 0.33, "0 to 1.5 eV": 0.85}, "shares_at_the_fermi_level_percent": {"La 5d": 29, "Pd 4d": 28, "Sr 4d": 4, "La 4f": 3, "the rest": 36}, "states_at_the_fermi_level_per_eV_per_atom_of_its_element": {"Sr 4d": 0.24, "La 5d": 0.52, "La 4f": 0.055, "Pd 4d": 0.19}}, "ground_state": {"method": "r²SCAN", "program": "our DFT code", "energy_above_hull_meV_per_atom": 36, "magnetic_order": "none"}, "notes_on_the_results": {"notes": ["Within 1.5 eV of the Fermi level the density of states, per eV and atom and averaged over about 0.1 eV, is highest (1.32) at +0.85 eV. Within 1.5 eV of the Fermi level it is lowest (0.30) at +0.25 eV."]}, "run_times": {"this_property": ["Our DFT code, r²SCAN single point with density of states, 2 runs (12 atoms, 8×8×8 k-mesh, 14×14×14 k-mesh for the density of states): 86 s to 2.6 min each on 16 vCPUs.", "Of these, the runs added for the analysis of the shells (methods run: r²SCAN) used 23 vCPU-minutes.", "Of these, the runs added for the analysis of the Fermi level (methods run: r²SCAN) used 41 vCPU-minutes.", "A calculation may also rest on runs that weren't added for it."]}}